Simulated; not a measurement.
{"property": "cleavage with guests", "host": "TaN", "host_structure": "WC-type", "plane": "(1 0 -1 0)", "guest": "Mn on Ta sites", "coverage": "2.95 per nm², which is 1 in 4 of the plane's own cells", "series": ["The cleavage of WC-type TaN on (1 0 -1 0), with guests on Ta sites, 1 in 4 cells", "The cleavage of WC-type TaN on (1 0 -1 0), with Mn on Ta sites"], "definition": "The guests lie in an ordered sheet at the cut. The work of separation is the energy to part the crystal at a cut, per unit area, and so is the sum of the two new faces' energies. The rigid one moves the two sides apart with no atom relaxed, and the traction is its slope with the opening. The relaxed work's change for each guest is the guest's energy on the new face less that in the crystal, which is the segregation energy in Rice and Wang's theory of embrittlement. A negative one weakens the crystal. The number of guests is fixed, as in a fast fracture, and every cell is neutral. The relaxed work takes them from their lowest form in the crystal to their lowest on a face, and the rigid one parts the crystal as it has relaxed around them. The rigid values are those of one cut. The cut one layer further along, or one that leaves the guests on the other half, can be weaker. Other defects of the same atoms in the crystal, such as an interstitial guest beside a vacancy, weren't searched, and may be lower. The z axis is the plane's normal, so a slab's upper face is (1 0 -1 0).", "method": "r²SCAN in VASP 6.6.1 (a patched build), on 40 sites that are 12.7 Å thick, in a cell of 5.87 × 6.47 Å at 63°, with about 12.5 Å of vacuum once they're apart. The learned potential PET-MAD ranked the plane's cuts, of which r²SCAN's lowest was taken, and searched the clean faces for a reconstruction in this cell. It then relaxed the guest from the faces' outermost Ta sites, and from each sort of Ta site in the crystal, in 34 relaxations. r²SCAN relaxed the lowest forms, and every value and structure here is DFT's. In the crystal the plane's lattice and the cell's lean were held, and its height relaxed on the coarser mesh, so the traction at no opening isn't quite zero. The guest started from 10.5 and 3.5 μB, which VASP spreads over all its valence electrons, so that its d shell gets under half. In the guest's relaxations, the host's own atoms were given moments only on a face whose clean form has some. Proposed forms in which a layer peels off were left out, since in a metastable crystal they begin another phase. So were clean faces on which the search's heat or hard shakes had put an atom on another element's site, or sunk one metal below another, which takes diffusion. The slab's middle, with 8 of its atoms, was held as in the crystal. The rest was relaxed on 16 k-points, and the energy is on 48 k-points, with Methfessel–Paxton smearing of 0.2 eV and, where its faces differ, a dipole correction. A relaxation had that only if the slab has a gap and its two vacuum levels differ by over 1 eV. The closed cell has the same points in the plane, and its cut was opened by lengthening its third vector, with fewer points along that as it opens, which can move the curve's tail by up to 3% of the work. All values are from plane waves to 600 eV and the PAW datasets Ta_sv_GW, N_GW_new and Mn_sv_GW. Stresses were corrected for the basis's Pulay stress. Moments, parallel on each face, were tried on any d elements among the atoms that lose bonds, and then also on any C or N that loses about three or more. A magnetic state is given if it's over 4 meV lower, so where moments are just setting in, a traction can be too high by a few per cent of the peak. PBEsol, RPBE and r²SCAN+rVV10 repeated the key energies, and the traction at r²SCAN's peak, as single points on its structures, strained to their own lattices, but for r²SCAN+rVV10, which is on r²SCAN's. The other functionals had the starting moments of r²SCAN's magnetic states, and tried no others. Bader's charges are from critic2. Neighbours are listed out to 2.72 Å, or to 1.22 times the nearest one's distance if that is more, and gaps are those on the k-mesh. There is no spin–orbit coupling, zero-point motion or temperature.", "known_errors": "Values of this sort haven't been checked against measurements. In a few tests, a finer k-mesh, a thicker slab or single points in a second code, our DFT code, moved a guest's change in the relaxed work by about 0.01 eV, or under 1% of its cell's work. A harder search of 9 random cases moved none by over 0.01 eV. Those forms are included, but a face, or a guest on a site, may have a lower one too. The changes in the rigid work and the traction depend far more on the guest's form, and on how it lies to the cut: with N in AlN, two equally low forms give the first as 0.0 and −1.0 eV. ", "doubts": ["Some of these results are doubtful; see the notes after them."], "change_in_the_relaxed_work_eV_per_guest": {"r2SCAN": -0.05, "PBEsol": -0.13, "RPBE": 0.03, "r2SCAN+rVV10": -0.11}, "agreement_on_that_change": "A method is within 0.03 eV of zero, so the sign is unsure. The methods span 0.16 eV, or 200% of their mean size.", "change_in_the_relaxed_work_percent": {"r2SCAN": -0.6, "PBEsol": -1.4, "RPBE": 0.5, "r2SCAN+rVV10": -1.0}, "change_in_the_rigid_work_eV_per_guest": {"r2SCAN": null, "PBEsol": -1.98, "RPBE": -2.09, "r2SCAN+rVV10": null}, "change_in_the_peak_traction_percent": {"r2SCAN": -19.5, "PBEsol": -18.0, "RPBE": -20.1, "r2SCAN+rVV10": -18.9}, "agreement_on_the_traction's_change": "The methods agree on the sign. They span 2.1 percentage points, or 11% of their mean size.", "relaxed_work_of_separation_J_per_m2": {"with_guests": {"r2SCAN": 4.15, "PBEsol": 4.14, "RPBE": 2.93, "r2SCAN+rVV10": 4.89}, "clean": {"r2SCAN": 4.17, "PBEsol": 4.2, "RPBE": 2.92, "r2SCAN+rVV10": 4.94}}, "peak_traction_GPa": {"with_guests": {"r2SCAN": 50.7, "PBEsol": 51.6, "RPBE": 44.2, "r2SCAN+rVV10": 52.7}, "clean": {"r2SCAN": 62.9, "PBEsol": 63.0, "RPBE": 55.3, "r2SCAN+rVV10": 65.0}}, "cut": {"bonds_broken_in_the_cell": "8 Ta–N of 2.23 Å", "outermost_atoms": "4 N on the upper face and 4 Ta on the lower", "gap_between_its_atomic_planes_ang": 1.7}, "perfect_crystal_r2SCAN": {"space_group": "P-6m2 (187)", "conventional_cell_to_which_the_indices_refer": {"a_ang": 2.936, "c_ang": 2.885, "gamma": 120.0}, "atoms": [{"element": "Ta", "neighbours_ang": "6 N at 2.226", "bader_charge_e": 1.64}, {"element": "N", "neighbours_ang": "6 Ta at 2.226", "bader_charge_e": -1.64}]}, "guest_in_the_crystal_r2SCAN": {"distance_from_the_cut's_middle_ang": 0.85, "neighbours_ang": "2 N at 2.274, 4 N at 2.285", "bader_charge_e": 0.91, "moment_muB": 3.32, "expansion_along_the_normal_ang": -0.02, "starts_on_the_coarser_mesh": [{"start": "one of the search's, from 10.5 μB on the guest", "ended": "as the one given"}, {"start": "one of the search's, from 3.5 μB on the guest", "energy_eV": 0.0}], "structure": {"cell_ang": [[0.0, -5.872, 0.0], [5.769, -2.936, 0.0], [0.0, -1.468, 12.692]], "atoms_ang": ["N -1.471 0.050 1.713", "Ta 0.000 -2.945 3.357", "N -1.432 -1.468 4.220", "Ta 0.000 -4.404 5.918", "N -1.438 -2.936 6.766", "Ta 0.000 -5.871 8.465", "N -1.436 -4.406 9.311", "Ta 0.000 -7.358 11.017", "N -1.437 -5.872 11.862", "Ta 2.834 -1.468 0.859", "N 1.471 0.050 1.713", "Ta 2.885 -2.936 3.381", "N 1.432 -1.468 4.220", "Ta 2.884 -4.404 5.920", "N 1.438 -2.936 6.766", "Ta 2.884 -5.872 8.458", "N 1.436 -4.406 9.311", "Ta 2.885 -7.340 10.995", "N 1.437 -5.872 11.862", "Ta 5.769 -1.468 0.880", "N 4.298 -0.050 1.713", "Ta 5.769 -2.927 3.357", "N 4.339 -1.468 4.230", "Ta 5.769 -4.404 5.911", "N 4.331 -2.936 6.766", "Ta 5.769 -5.872 8.463", "N 4.333 -4.402 9.310", "Ta 5.769 -7.321 11.017", "N 4.307 -5.872 11.796", "Ta 8.705 -1.468 0.859", "N 7.241 -0.050 1.713", "Ta 8.654 -2.936 3.381", "N 7.199 -1.468 4.230", "Ta 8.654 -4.404 5.920", "N 7.207 -2.936 6.766", "Ta 8.654 -5.872 8.458", "N 7.205 -4.402 9.310", "Ta 8.654 -7.340 10.995", "N 7.231 -5.872 11.796", "Mn 0.000 -1.467 0.846"]}}, "guest_on_a_face_r2SCAN": {"face": "lower", "height_over_the_host's_outermost_atom_ang": -0.32, "neighbours_ang": "4 N at 2.079", "bader_charge_e": 1.16, "moment_muB": 3.23, "work_function_eV": {"upper_face": 5.45, "lower_face": 3.97}, "moment_muB_per_cell": 3.32, "starts_on_the_coarser_mesh": [{"start": "one of the search's, from 10.5 μB on the guest", "ended": "as the one given"}, {"start": "one of the search's, from 3.5 μB on the guest", "energy_eV": 0.0}], "structure": {"cell_ang": [[0.0, -5.872, 0.0], [5.769, -2.936, 0.0], [0.0, 0.0, 23.5]], "atoms_ang": ["N 0.005 0.002 6.100", "Ta -0.008 -2.943 8.760", "N -1.458 -1.467 9.676", "Ta -0.001 -4.403 11.335", "N -1.443 -2.935 12.183", "Ta -0.001 -5.872 13.887", "N -1.442 -4.403 14.729", "Ta 0.000 -7.339 16.488", "N -1.443 -5.871 17.088", "Ta 4.282 -1.467 6.488", "N 2.878 0.002 6.100", "Ta 2.891 -2.943 8.760", "N 1.442 -1.467 9.613", "Ta 2.884 -4.403 11.335", "N 1.442 -2.935 12.183", "Ta 2.884 -5.872 13.887", "N 1.442 -4.403 14.728", "Ta 2.883 -7.339 16.488", "N 1.442 -5.871 17.088", "Ta 7.211 -1.467 6.441", "N 5.774 -0.001 6.100", "Ta 5.762 -2.928 8.760", "N 4.341 -1.467 9.676", "Ta 5.768 -4.403 11.335", "N 4.326 -2.935 12.183", "Ta 5.768 -5.871 13.887", "N 4.326 -4.403 14.729", "Ta 5.768 -7.339 16.488", "N 4.326 -5.871 17.088", "Ta 10.140 -1.467 6.488", "N 8.647 -0.001 6.100", "Ta 8.660 -2.928 8.760", "N 7.211 -1.467 9.672", "Ta 8.653 -4.403 11.335", "N 7.211 -2.935 12.183", "Ta 8.653 -5.871 13.887", "N 7.211 -4.403 14.731", "Ta 8.653 -7.339 16.488", "N 7.211 -5.871 17.088", "Mn 1.442 -1.467 6.416"]}}, "clean_slab_r2SCAN": {"work_function_eV": {"upper_face": 5.45, "lower_face": 3.86}, "largest_move_from_the_crystal's_sites_ang": 1.84}, "rigid_opening_with_guests_r2SCAN": {"columns": ["opening_ang", "energy_J_per_m2", "traction_GPa", "largest_moment_muB"], "rows": ["0 | 0.0 | -0.1 | 3.32", "0.25 | 0.583 | 40.0 | 3.45", "0.45 | 1.505 | 50.0 | 3.5", "0.53 | 1.908 | 50.7 | 3.52", "0.65 | 2.511 | 49.3 | 3.54", "0.9 | 3.647 | 40.8 | 3.59", "1.4 | 4.992 | 13.2 | 3.71", "2.2 | 5.441 | 2.86 | 3.73", "apart | 5.795 | – | 3.76"]}, "rigid_opening_clean_r2SCAN": {"columns": ["opening_ang", "energy_J_per_m2", "traction_GPa", "largest_moment_muB"], "rows": ["0 | 0.0 | 0.01 | –", "0.25 | 0.727 | 50.0 | –", "0.45 | 1.879 | 62.3 | –", "0.51 | 2.256 | 62.9 | –", "0.65 | 3.128 | 60.9 | –", "0.9 | 4.535 | 50.7 | –", "1.4 | 6.119 | 12.6 | 0.72", "2.2 | 6.695 | 3.99 | 0.78", "apart | 6.938 | – | 0.2"]}, "notes_on_the_results": {"doubts": ["From either of two starts, a single point for PBEsol's value kept under half the moments of the state that it repeats, so it may be another magnetic state's.", "From either of two starts, a single point for RPBE's value kept under half the moments of the state that it repeats, so it may be another magnetic state's.", "r²SCAN gave the host's atoms at the faces moments of up to 0.37 μB, though the crystal isn't a magnet. It tends to overstate metals' magnetism.", "Even in the plane's own cell, the clean faces are a reconstruction that the search found, and which may need heat to form. Relaxed as they were cut, their work without spin is 1.98 J/m², or 48%, higher.", "In r²SCAN, with or without rVV10, the rigid cut's Ta face has several magnetic orders, and the cuts with and without the guest needn't be in the same one, so those two changes in the rigid work aren't given."]}, "run_times": ["r²SCAN relaxation of the crystal, in VASP (2 atoms): 229 s on 16 vCPUs (AMD EPYC).", "a search of cuts and their faces on the learned potential PET-MAD (10 atoms): 109 s on 16 vCPUs (AMD EPYC).", "r²SCAN relaxation of a slab, in VASP, 2 runs (10 atoms): 263 to 290 s each on 16 vCPUs (AMD EPYC).", "r²SCAN trial of moments, in VASP (10 atoms): 219 s on 16 vCPUs (AMD EPYC).", "r²SCAN relaxation of a slab, from a shake, in VASP (10 atoms): 478 s on 16 vCPUs (AMD EPYC).", "a search of faces in a wider cell on the learned potential PET-MAD (40 atoms): 562 s on 16 vCPUs (AMD EPYC).", "r²SCAN relaxation of a slab, in VASP, 3 runs (40 atoms): 622 to 4,584 s each on 32 vCPUs (AMD EPYC).", "r²SCAN trial of moments, in VASP (40 atoms): 1,871 s on 32 vCPUs (Intel Xeon).", "r²SCAN relaxation of a slab, from a shake, in VASP (40 atoms): 2,639 s on 32 vCPUs (AMD EPYC).", "a search of a guest's sites on the learned potential PET-MAD (40 atoms): 89 s on 16 vCPUs (AMD EPYC).", "r²SCAN single point of the closed cell, in VASP, 3 runs (40 atoms): 424 to 2,721 s each on 32 vCPUs (AMD EPYC).", "r²SCAN single point of a slab, in VASP, 4 runs (40 atoms): 1,896 to 6,333 s each on 32 vCPUs (AMD EPYC, Intel Xeon).", "r²SCAN single point of a partly opened cut, in VASP, 14 runs (40 atoms): 965 to 5,757 s each on 32 vCPUs (AMD EPYC, Intel Xeon).", "PBEsol relaxation of the crystal, in VASP (2 atoms): 56 s on 16 vCPUs (AMD EPYC).", "PBEsol single point of the closed cell, in VASP, 2 runs (40 atoms): 699 to 1,633 s each on 32 vCPUs (AMD EPYC).", "PBEsol single point of a slab, in VASP, 5 runs (40 atoms): 795 to 3,722 s each on 32 vCPUs (AMD EPYC).", "PBEsol single point of a partly opened cut, in VASP, 2 runs (40 atoms): 984 to 2,720 s each on 32 vCPUs (AMD EPYC).", "RPBE relaxation of the crystal, in VASP (2 atoms): 53 s on 16 vCPUs (AMD EPYC).", "RPBE single point of the closed cell, in VASP, 2 runs (40 atoms): 761 to 1,900 s each on 32 vCPUs (AMD EPYC).", "RPBE single point of a slab, in VASP, 5 runs (40 atoms): 1,080 to 4,805 s each on 32 vCPUs (AMD EPYC, Intel Xeon).", "RPBE single point of a partly opened cut, in VASP, 2 runs (40 atoms): 906 to 2,909 s each on 32 vCPUs (AMD EPYC, Intel Xeon).", "r²SCAN+rVV10 single point of the closed cell, in VASP, 2 runs (40 atoms): 1,363 to 2,675 s each on 32 vCPUs (AMD EPYC).", "r²SCAN+rVV10 single point of a slab, in VASP, 4 runs (40 atoms): 2,311 to 4,000 s each on 32 vCPUs (AMD EPYC, Intel Xeon).", "r²SCAN+rVV10 single point of a partly opened cut, in VASP, 2 runs (40 atoms): 1,014 to 2,278 s each on 32 vCPUs (AMD EPYC, Intel Xeon).", "r²SCAN relaxation of the crystal with its guest, in VASP, 4 runs (40 atoms): 2,922 to 4,830 s each on 32 vCPUs (AMD EPYC, Intel Xeon)."]}